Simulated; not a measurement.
{"formula": "Ra2AgF6", "space_group": "Cmce", "property": "orbital make-up of the electronic states", "method": {"name": "r²SCAN, with Löwdin's projections of the states", "program": "our DFT code", "known_error": "In our tests on 61 crystals, our DFT code and VASP agreed within 0.05 eV on a centre and 1 point on a share nine times in ten, but another choice of orbitals often changes a share by 10 to 60% of itself, and typically moves a centre by 0.1 eV, or by 0.3 for an early metal's d and 0.7 for a metal's p."}, "notes": ["Our DFT code projects the states on free atoms' orbitals, made orthogonal by Löwdin's method, and our own script averages over energy, so counts and shares are approximate.", "A shell's centre is the mean energy of the middle 80% of its filled states, over all its element's atoms, and its marks are the means around their 10% and 90% points. Its count includes its share of the bonds, so a formally empty shell has one too.", "What a shell has below the lowest energy that is counted, as in the 2s bands of N, O and F, is left out, so its count can be short.", "Energies are from the valence-band top, and states are counted down to −12 eV. A shell may have gaps between its marks, so its centre is a mean and needn't be a level. Weight in a distant band can pull a mark far out, and the centre too.", "The shares of the highest filled and the lowest empty state are means over any states that are degenerate with them. Those within 0.3 eV can differ, since a flatter band nearby can outweigh that state.", "The rest of the states lies in shells that aren't named, such as most elements' outer s, or in no orbital, as between the atoms. Most metals' empty p shells aren't projected on, so their neighbours' counts and shares take in part of that weight.", "The empty d shell of Ra is projected on for the shares, and not for the counts.", "The d shell of Ra is wide enough to take in part of the neighbours' states, so its weight in the filled states can be too high.", "The values leave out spin–orbit coupling.", "The remaining notes are on the crystal's structure and ground state.", "Nearly all the compounds of Ra from which the hull is built are copies of like elements' compounds, so a missing competing phase is likelier than usual.", "r²SCAN can choose the wrong magnetic order, or give one to a crystal that really has none."], "caution": "The crystal's structure or ground state is in some doubt; see the notes after the results.", "values": {"filled_shells": {"Ag 4d": {"electrons_per_atom": 9.3, "centre_eV": -2.73, "lower_mark_eV": -4.9, "upper_mark_eV": -0.8}, "F 2p": {"electrons_per_atom": 5.8, "centre_eV": -2.86, "lower_mark_eV": -4.6, "upper_mark_eV": -1.7}}, "shares_within_0.3_eV_of_the_valence_band_top_percent": {"F 2p": 50, "Ag 4d": 47, "the rest": 2}, "shares_within_0.3_eV_of_the_conduction_band_bottom_percent": {"Ag 4d": 56, "F 2p": 41, "Ra 6d": 1, "the rest": 2}, "shares_of_the_highest_filled_state_percent": {"F 2p": 50, "Ag 4d": 49, "the rest": 1}, "shares_of_the_lowest_empty_state_percent": {"Ag 4d": 57, "F 2p": 39, "Ra 6d": 1, "the rest": 3}, "other_spins_edge_below_the_valence_band_top_eV": 0.28, "other_spins_edge_above_the_conduction_band_bottom_eV": 3.4, "top_and_bottom_have_opposite_spins": true}, "structure": {"cell": {"a": 16.292, "b": 6.218, "c": 6.163}, "sites": [["Ag", "4a", 0, 0, 0], ["Ra", "8d", 0.3466, 0, 0], ["F", "8d", 0.1275, 0, 0], ["F", "8e", 0.25, 0.252, 0.25], ["F", "8f", 0, 0.1519, 0.3079]], "relaxed_in": "r²SCAN", "starting_structure": "a guess, made by putting other elements into another crystal's structure, with its cell estimated from like compounds, by learned potentials and a fit to DFT's volumes"}, "ground_state": {"method": "r²SCAN", "program": "our DFT code", "energy_above_hull_meV_per_atom": 0, "magnetic_order": "ferromagnetic", "kind_of_order_is_decided_in_this_method": false}, "notes_on_the_results": {"notes": ["The remaining notes are on the crystal's structure and ground state.", "The magnetic order is undecided, since the lowest states are too close to rank with confidence.", "Without a U, the gap in r²SCAN of a compound with moments on an open d shell can be several times too narrow."]}, "run_times": {"this_property": ["Our DFT code, r²SCAN single point with density of states, 2 runs (18 atoms, 100 k-points, 900-point k-mesh for the density of states, spin-polarised): 2.9 to 3.3 min each on 16 vCPUs (Intel Xeon).", "Of these, the runs added for the analysis of the shells (methods run: r²SCAN) used 46 vCPU-minutes.", "Of these, the runs added for the analysis of the band edges (methods run: r²SCAN) used 52 vCPU-minutes.", "A calculation may also rest on runs that weren't added for it."]}}